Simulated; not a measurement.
{"property": "cleavage", "host": "GeO2", "host_structure": "rutile-type", "plane": "(1 0 0)", "series": ["The cleavage of rutile-type GeO2", "The cleavage of rutile-type crystals on (1 0 0)"], "definition": "The work of separation is the energy to part the crystal at a cut, per unit area, and so is the sum of the two new faces' energies. The rigid one moves the two sides apart with no atom relaxed, and the traction is its slope with the opening. The cut is the one with the lowest relaxed work that was found in the plane's own cell, and the lowest work also counts any wider cell that was searched. Griffith's toughness is the stress intensity at which a sharp mode-I crack on this plane releases the lowest work, by anisotropic elasticity in plane strain. It is given as a range over the directions of the crack's front. It leaves out lattice trapping and plastic flow, so a ductile metal's real toughness is far higher. The z axis is the plane's normal, so a slab's upper face is (1 0 0).", "method": "r²SCAN in VASP 6.6.1 (a patched build), on 24 atoms that are 17.7 Å thick, in a cell of 2.88 × 4.42 Å, with about 12.5 Å of vacuum once they're apart. The learned potential PET-MAD ranked 5 cuts of the plane's own cell, and searched the lowest for other forms, in 40 relaxations from shakes and bursts of heat. It searched 3 doubled cells and the 2×2 one likewise, for reconstructions and stepped cuts, in 4468 more. r²SCAN then relaxed the starts that are listed, and every value and structure here is DFT's. No atom was added or removed, and a reconstruction of a longer period would be missed. Forms in which N or O pairs as in a molecule were left out, where there was any other. Proposed forms in which a layer peels off were left out, since in a metastable crystal they begin another phase. So were clean faces on which the search's heat or hard shakes had put an atom on another element's site, or sunk one metal below another, which takes diffusion. The slab's middle, with 6 of its atoms, was held as in the crystal. The rest was relaxed on 16 k-points, and the energy is on 48 k-points, with Gaussian smearing of 0.07 eV and, where its faces differ, a dipole correction. A relaxation had that only if the slab has a gap and its two vacuum levels differ by over 1 eV. The closed cell has the same points in the plane, and its cut was opened by lengthening its third vector. All values are from plane waves to 600 eV and the PAW datasets Ge_d_GW and O_GW_new. Stresses were corrected for the basis's Pulay stress. Moments, parallel on each face, were tried on the atoms that lose bonds, in the rigid cut and in any low slab with a gap under 0.6 eV. A magnetic state is given if it's over 4 meV lower, so where moments are just setting in, a traction can be too high by a few per cent of the peak. PBEsol and r²SCAN+rVV10 repeated the key energies, and the traction at r²SCAN's peak, as single points on its structures, strained to their own lattices, but for r²SCAN+rVV10, which is on r²SCAN's. HSE06 repeated the relaxed work on the unstrained structures and 16 k-points, with r²SCAN's change to the finer mesh added. The other functionals had the starting moments of r²SCAN's magnetic states, and tried no others. Bader's charges are from critic2. Neighbours are listed out to 2.29 Å, or to 1.22 times the nearest one's distance if that is more, and gaps are those on the k-mesh. There is no spin–orbit coupling, zero-point motion or temperature.", "known_errors": "On the cases calculated so far, the main method missed its check against published measurements, most of them taken from abstracts or at second hand: Griffith's toughness was off by 31% (0.18 MPa√m) at the median of 37 measured planes of brittle crystals, and too low in 25, and the order was right in 92% of the pairs whose measurements differ by over 30%. The plane of lowest toughness was one that is seen to cleave most readily in 36 of 47 crystals. In a sample of planes, a finer k-mesh or a thicker slab moved the work by under 1%, but by 3% where a face reconstructs deeply. Single points in a second code, our DFT code, on the same structures gave most works within 2%, and all within about 4%. With dispersion a slab still attracts its images: twice the vacuum raised such functionals' works by up to 0.013 J/m², which is 3% of a layered crystal's. A harder search of the wider cells was then added wherever a wider form competes, except in metallic elements, but such a plane may have a still lower one. The traction is that of the cut of the lowest rigid work, and on the learned potential another cut's peak is over 10% lower in 4% of planes.", "rigid_work_of_separation_J_per_m2": {"r2SCAN": 3.61, "PBEsol": 3.23, "r2SCAN+rVV10": 4.15}, "relaxed_work_of_separation_J_per_m2": {"r2SCAN": 2.38, "PBEsol": 2.08, "r2SCAN+rVV10": 2.94, "HSE06": 2.06}, "agreement_on_the_lowest_work": "The methods span 0.88 J/m², or 37% of their mean size.", "peak_traction_GPa": {"r2SCAN": 30.1, "PBEsol": 27.8, "r2SCAN+rVV10": 31.9}, "agreement_on_the_traction": "The methods span 4.1 GPa, or 14% of their mean size.", "opening_at_the_peak_r2SCAN_ang": 0.45, "Griffith_toughness_r2SCAN_MPa_sqrt_m": [0.89, 0.9], "stiffness_along_the_normal_r2SCAN_GPa": 319, "cut": {"bonds_broken_in_the_cell": "2 Ge–O of 1.91 Å", "outermost_atoms": "1 O on both faces", "gap_between_its_atomic_planes_ang": 0.5, "bonds_broken_per_nm2": 15.7, "rigid_work_per_broken_bond_r2SCAN_eV": 1.43}, "perfect_crystal_r2SCAN": {"space_group": "P4_2/mnm (136)", "conventional_cell_to_which_the_indices_refer": {"a_ang": 4.419, "c_ang": 2.876}, "gap_eV": 2.39, "atoms": [{"element": "O", "neighbours_ang": "2 Ge at 1.881, 1 Ge at 1.912", "bader_charge_e": -1.29}, {"element": "Ge", "neighbours_ang": "4 O at 1.881, 2 O at 1.912", "bader_charge_e": 2.58}]}, "rigid_opening_r2SCAN": {"columns": ["opening_ang", "energy_J_per_m2", "traction_GPa", "gap_eV"], "rows": ["0 | 0.0 | -0.02 | 2.39", "0.15 | 0.167 | 19.9 | 2.32", "0.3 | 0.544 | 28.7 | 2.26", "0.45 | 0.997 | 30.1 | 2.24", "0.6 | 1.45 | 28.9 | 2.24", "0.8 | 1.979 | 23.8 | 2.24", "1.05 | 2.487 | 17.0 | 2.24", "1.4 | 2.951 | 10.3 | 2.23", "1.9 | 3.3 | 4.74 | 2.24", "2.6 | 3.505 | 2.29 | 2.28", "3.6 | 3.591 | 0.41 | 2.32", "apart | 3.613 | – | 2.35"]}, "starts_on_the_coarser_mesh_r2SCAN": [{"start": "the rigid cut", "work_J_per_m2": 2.38, "ended": "as the one given"}, {"start": "a shake of the best", "work_J_per_m2": 2.38}], "relaxed_slab_r2SCAN": {"slab_gap_eV": 2.63, "ionisation_energy_of_the_highest_filled_level_which_may_be_a_surface_state_eV": 8.7, "outermost_atoms_of_either_face": [{"element": "O", "depth_ang": 0.0, "moved_outwards_ang": 0.11, "moved_sideways_ang": 0.25, "neighbours_ang": "2 Ge at 1.814", "bader_charge_e": -1.16}, {"element": "Ge", "depth_ang": 0.97, "moved_outwards_ang": -0.01, "moved_sideways_ang": 0.08, "neighbours_ang": "2 O at 1.814, 1 O at 1.839, 2 O at 1.959", "bader_charge_e": 2.45}, {"element": "O", "depth_ang": 1.75, "moved_outwards_ang": 0.08, "moved_sideways_ang": 0.14, "neighbours_ang": "1 Ge at 1.870, 2 Ge at 1.959", "bader_charge_e": -1.27}, {"element": "O", "depth_ang": 2.36, "moved_outwards_ang": -0.04, "moved_sideways_ang": 0.06, "neighbours_ang": "1 Ge at 1.839, 2 Ge at 1.893", "bader_charge_e": -1.3}], "structure": {"cell_ang": [[2.876, 0.0, 0.0], [0.0, 4.419, 0.0], [0.0, 0.0, 29.7]], "atoms_ang": ["O -1.438 0.609 6.140", "Ge 0.000 0.083 7.113", "O -1.438 3.421 7.889", "O 0.000 1.291 8.499", "Ge -1.438 2.212 9.316", "O 0.000 3.071 10.165", "O -1.438 0.863 10.676", "Ge 0.000 0.001 11.526", "O -1.438 3.559 12.380", "O 0.000 1.352 12.878", "Ge -1.438 2.209 13.735", "O 0.000 3.066 14.592", "O -1.438 0.857 15.087", "Ge 0.000 0.000 15.944", "O -1.438 3.561 16.801", "O 0.000 1.350 17.299", "Ge -1.438 2.210 18.153", "O 0.000 3.072 19.003", "O -1.438 0.861 19.514", "Ge 0.000 0.003 20.363", "O -1.438 3.500 21.180", "O 0.000 1.212 21.790", "Ge -1.438 2.292 22.566", "O 0.000 2.818 23.539"]}}, "run_times": ["r²SCAN relaxation of the crystal, in VASP (6 atoms): 250 s on 16 vCPUs (AMD EPYC).", "a search of cuts and their faces on the learned potential PET-MAD (24 atoms): 163 s on 16 vCPUs (AMD EPYC).", "r²SCAN relaxation of a slab, in VASP (24 atoms): 803 s on 16 vCPUs (AMD EPYC).", "r²SCAN relaxation of a slab, from a shake, in VASP (24 atoms): 2,033 s on 16 vCPUs (AMD EPYC).", "r²SCAN single point of the closed cell, in VASP, 2 runs (24 atoms): 127 to 201 s each on 16 vCPUs (AMD EPYC).", "r²SCAN single point of a slab, in VASP, 3 runs (24 atoms): 128 to 1,182 s each on 16 vCPUs (AMD EPYC, Intel Xeon).", "r²SCAN single point of a partly opened cut, in VASP, 10 runs (24 atoms): 160 to 1,277 s each on 16 vCPUs (AMD EPYC, Intel Xeon).", "PBEsol relaxation of the crystal, in VASP (6 atoms): 48 s on 16 vCPUs (AMD EPYC).", "PBEsol single point of the closed cell, in VASP (24 atoms): 113 s on 16 vCPUs (AMD EPYC).", "PBEsol single point of a slab, in VASP, 2 runs (24 atoms): 202 to 204 s each on 16 vCPUs (AMD EPYC).", "PBEsol single point of a partly opened cut, in VASP (24 atoms): 120 s on 16 vCPUs (AMD EPYC).", "r²SCAN+rVV10 single point of the closed cell, in VASP (24 atoms): 167 s on 16 vCPUs (AMD EPYC).", "r²SCAN+rVV10 single point of a slab, in VASP, 2 runs (24 atoms): 386 to 487 s each on 16 vCPUs (AMD EPYC).", "r²SCAN+rVV10 single point of a partly opened cut, in VASP (24 atoms): 180 s on 16 vCPUs (Intel Xeon).", "HSE06 single point of the closed cell, in VASP (24 atoms): 3,049 s on 32 vCPUs (AMD EPYC).", "HSE06 single point of a slab, in VASP (24 atoms): 3,183 s on 32 vCPUs (AMD EPYC).", "a search of faces in a wider cell on the learned potential PET-MAD, 8 runs (48 to 96 atoms): 1,012 to 15,105 s each on 16 vCPUs (AMD EPYC).", "r²SCAN phonons and stiffness of the unstrained crystal, in VASP (24 atoms): 559 s on 32 vCPUs (AMD EPYC)."]}